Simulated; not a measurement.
{"film": "amorphous In–Ga–Zn oxide (In:Ga:Zn = 1:4:1)", "defect": "an added N₂ molecule", "series": "N₂ molecules in amorphous In–Ga–Zn oxide (In:Ga:Zn = 1:4:1), from site to site", "method": "Plane-wave PAW DFT in our DFT code, at the one k-point (¼, ¼, ¼) and at the film's own fixed lattice. r²SCAN found the structures, with the middle of a smooth cutoff at 330 eV in the searches and then at 540 eV. HSE06, DD-PBE0 and HISS are single points at those structures, at 510 eV. DD-PBE0 has 1/ε∞ = 0.294 of exact exchange, by the film's calculated ε∞, and HISS is a double range-separated hybrid. An even number of electrons was relaxed without spin, and then tested for a lower magnetic state in r²SCAN, but not in the hybrids. \"HSE06, relaxed\" is no single point, but has each structure converged again in HSE06. At each charge DFT relaxed starting structures about the site. Where a first round of those gave a form of the wanted sort, with an even number of electrons, a learned potential proposed more. The lowest form of that sort was taken, which needn't be the lowest in the cell. Where hops were searched, it then settled, step by step, into any lower minimum that it reaches with its charge kept, either over less than 0.2 eV or, if that minimum is no hop away, by a way no higher than its lowest hop. The film wasn't annealed about it. Only whole, neutral N₂ was searched. The first starts lay within about 3.5 Å of the chosen O, and were followed wherever they relaxed to. No dispersion correction was added, which would lower a molecule's energy in the film. Its turning and rattling are treated as harmonic vibrations, which is crude in a wide void. A formation energy counts from the free molecule at rest. The edges are from a 2×2×2 mesh through Γ. Electrons that spread over more than a quarter of the atoms are the band's, and give no value. Atoms' charges and spins, lengths and harmonic wavenumbers are r²SCAN's, the last with all but the defect's own atoms held. A free energy adds the ideal gases, those atoms' modes and an O₂'s spin states, less the chosen O's three modes for each O of the film that those atoms include or replace, and no other change in the film's vibrations or edges. To see whether the glass itself had relaxed, each of r²SCAN's forms was undone and relaxed, which can miss a gain. A form one hop away wasn't, and may include one. It's the end of a hop that was recorded, and others may end lower. In, Ga and Zn count as bonded to O, F or N within 2.65, 2.35 and 2.5 Å, and to Cl within 0.35 more. Two anions are bonded within 2.1 Å, or 2.3 with Cl. A metal's count of O leaves out an added O₂. Its bond to O is broken or made if it passes that length by 0.15 Å on both sides. Coordinates are in Å from the middle of the defect's anions, or from the O that has most of a lone hole, as are a form's distances to the chosen site and to other forms. The film's change leaves out any atom that is added or taken out, with its bonds.", "film's_making": "The film is modelled by 8 cubic, periodic and stoichiometric cells of 174 atoms, with no surface and no hydrogen of their own. A learned potential cooled each from a melt, at 10 K/ps from 1,900 to 700 K, at no pressure. r²SCAN relaxed the cells to zero pressure, though a cube keeps a shear stress of about 1 GPa, and aged them: it put a vacancy (neutral, and +2) or a proton at each O, or a hydride beside each metal atom, relaxed, undid that and relaxed again, and kept any form that was over 0.04 eV lower with no O–O or metal–metal bond. A wider search can still find lower ones. A sputtered or ALD film isn't made so, and its structure may differ.", "known_errors": "At 30 sites of ten such defects in three compositions, r²SCAN's search was repeated with up to twice the starts and other random shakes. Of their 55 forms, 51 kept their energy within 0.05 eV. The other four differed by 0.3 to 0.5 eV (20 to 35% of r²SCAN's mean gap), two each way, so a search can miss a lower form. In cells four times as large, relaxed again in r²SCAN at the lower cutoff and with no new search, 55 formation energies moved by 0.13 eV, and 39 levels by 0.12 (root mean squares; both about 9% of that gap). Those of charged added O, of two holes and of two trapped electrons moved by up to 0.5. At the same structures, 16 r²SCAN levels differed in VASP by 0.04 eV, and 47 formation energies by 0.08 (root mean squares; 3 and 6% of that gap).", "lab_check": "No energy or level of this defect in an amorphous film was compared with a measurement, so those and their trends with composition are unchecked.", "cell": {"atoms": "In12 Ga48 Zn12 O102", "side_Å": 12.91, "film's_density_g/cm³": 5.53}, "site": "cell 1, site 92, an O that was chosen beside its cell's widest void", "cell's_gap_eV": {"r²SCAN": 2.08, "HSE06": 3.2, "DD-PBE0": 4.34, "HISS": 4.18, "HSE06, relaxed": 3.25}, "charges": [{"charge": "0", "starting_structures": "27", "it_is": "an N₂ molecule", "bonds": ["N–N at 1.095 Å"], "its_anions": [{"atom": "N", "its_metals_(and_how_many_O_each_has)": "Zn at 2.44 Å (4 O)", "Bader_charge_e": -0.09}, {"atom": "N", "its_metals_(and_how_many_O_each_has)": "none", "Bader_charge_e": 0.01}], "from_the_chosen_site_Å": 6.79, "film's_change": {"furthest_move": "O by 0.38 Å"}, "atoms_within_3.5_Å_xyz": "N -0.04 0.55 -0.03; N 0.04 -0.55 0.03; Zn -1.37 1.09 -2.00; O 2.51 -0.71 0.76; O -0.27 -0.10 2.72; O -0.36 -0.35 -2.71; O -2.43 -1.14 1.05; Zn -0.93 -2.05 -1.91; Ga 2.85 1.06 1.23; O 2.63 1.91 -0.52; O 1.50 2.34 1.79; Ga -2.13 -0.07 2.53; In 1.52 -1.49 2.58; O -0.77 2.90 -1.54; O -3.08 1.19 -0.93; In 1.03 3.24 -0.61", "its_own_atoms'_wavenumbers_cm⁻¹": [2374, 242, 210, 169, 148, 111], "formation_energy_eV": {"r²SCAN": 0.72, "HSE06": 1.12, "DD-PBE0": 1.08, "HISS": 1.0, "HSE06, relaxed": 1.11}, "to_add_for_a_free_energy_eV": {"against": "1 bar of N₂", "100 °C": 0.59}}], "note_on_the_runs": "A run of rough relaxations has up to four, with the time of all and the steps of the longest.", "run_times": ["rough r²SCAN relaxations of a search, in our DFT code, 8 runs (174 to 176 atoms): 86 to 1,010 s each on 4 vCPUs (AMD EPYC, Intel Xeon).", "relaxations with a learned potential, and not DFT (176 atoms): 10 s on one shared H100.", "r²SCAN relaxation and single point, in our DFT code (176 atoms): 187 s on 8 vCPUs (AMD EPYC).", "single points in HSE06, DD-PBE0, HISS, with the search for lower states, in our DFT code (176 atoms): 52 s on one H100.", "HSE06 relaxation and single point, in our DFT code (176 atoms): 25 s on one H100.", "r²SCAN force constants by finite differences, in our DFT code, 2 runs (174 to 176 atoms): 193 to 1,147 s each on 8 vCPUs (AMD EPYC, Intel Xeon).", "the molecule N₂ in each method, with its modes, in our DFT code (2 atoms): 301 s on 8 vCPUs (Intel Xeon).", "rough r²SCAN relaxations of a search, in our DFT code (174 atoms): 8 s on one H200.", "r²SCAN relaxation and single point, in our DFT code (174 atoms): 13 s on one H100.", "single points in HSE06, DD-PBE0, HISS, with the search for lower states, in our DFT code (174 atoms): 50 s on one H200.", "HSE06 relaxation and single point, in our DFT code (174 atoms): 20 s on one H200.", "single points in r²SCAN, HSE06, DD-PBE0, HISS, with the search for lower states, in our DFT code (174 atoms): 117 s on one H200.", "single points in HSE06, with the search for lower states, in our DFT code (174 atoms): 35 s on one H200."]}